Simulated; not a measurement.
{"formula": "Ba3YSb3", "space_group": "C2/c", "property": "infrared spectrum", "method": {"name": "r²SCAN+rVV10, from the harmonic vibrations at Γ and the Born charges, with the response to a field in r²SCAN", "program": "dft", "known_error": "In our tests of r²SCAN on 200 measured infrared and Raman lines of 41 crystals, half of the frequencies were within 1.6% and nine in ten within 7%, soft ones worst, but no intensity was compared with a measurement."}, "notes": ["By symmetry, the optical modes are 8Ag + 10Bg, seen in Raman spectra alone; and 10Au + 11Bu, seen in infrared spectra alone.", "Only a few kinds of bond are examined in naming a mode's motion, so it may also stretch others.", "The lines are at their harmonic, transverse frequencies. Stability away from Γ wasn't calculated. Intensities are areas, averaged over directions and for a mole of the formula as it's written. A relative one has the largest as 100, and is null where symmetry forbids the line. Brackets give the direction of the field that is absorbed. Only the main shares of the kinetic energy are given.", "The values leave out spin–orbit coupling.", "The remaining notes are on the crystal's structure and ground state.", "Without spin–orbit coupling, a narrow gap in r²SCAN+rVV10 of a compound of Sb, Te, Hg or Tl can be too wide as well as too narrow."], "structure": {"cell": {"a": 10.601, "b": 13.646, "c": 8.612, "beta": 119.89}, "sites": [["Ba", "4a", 0, 0, 0], ["Ba", "8f", 0.1668, 0.2925, 0.1966], ["Y", "4e", 0, 0.5591, 0.25], ["Sb", "4e", 0, 0.7873, 0.25], ["Sb", "8f", 0.2017, 0.4312, 0.5707]], "relaxed_in": "r²SCAN+rVV10", "starting_structure": "a guess, made by putting other elements into another crystal's structure, and relaxing or resizing it with learned potentials"}, "values": {"infrared_active_lines": 21, "strongest_line_cm-1": 124, "its_intensity_km_per_mol": 366, "total_intensity_km_per_mol": 1694, "highest_polar_longitudinal_frequency_cm-1": 178, "lines": [{"frequency_cm-1": 31, "symmetry": "Bu (⊥ b)", "relative_intensity": 0, "raman_active": false, "kinetic_energy": "Ba 56%, Sb 34%"}, {"frequency_cm-1": 39, "symmetry": "Bg", "relative_intensity": null, "raman_active": true, "kinetic_energy": "Ba 62%, Sb 33%"}, {"frequency_cm-1": 53, "symmetry": "Bu (⊥ b)", "relative_intensity": 2, "raman_active": false, "kinetic_energy": "Ba 74%, Sb 25%"}, {"frequency_cm-1": 56, "symmetry": "Bg", "relative_intensity": null, "raman_active": true, "kinetic_energy": "Ba 59%, Sb 26%"}, {"frequency_cm-1": 60, "symmetry": "Bu (⊥ b)", "relative_intensity": 3, "raman_active": false, "kinetic_energy": "Ba 79%, Sb 17%"}, {"frequency_cm-1": 66, "symmetry": "Au (∥ b)", "relative_intensity": 0, "raman_active": false, "kinetic_energy": "Ba 92%"}, {"frequency_cm-1": 67, "symmetry": "Au (∥ b)", "relative_intensity": 0, "raman_active": false, "kinetic_energy": "Ba 87%"}, {"frequency_cm-1": 68, "symmetry": "Bg", "relative_intensity": null, "raman_active": true, "kinetic_energy": "Ba 59%, Sb 35%"}, {"frequency_cm-1": 70, "symmetry": "Ag", "relative_intensity": null, "raman_active": true, "kinetic_energy": "Ba 90%"}, {"frequency_cm-1": 71, "symmetry": "Bu (⊥ b)", "relative_intensity": 3, "raman_active": false, "kinetic_energy": "Ba 81%, Sb 16%"}, {"frequency_cm-1": 72, "symmetry": "Ag", "relative_intensity": null, "raman_active": true, "kinetic_energy": "Sb 60%, Ba 40%"}, {"frequency_cm-1": 77, "symmetry": "Au (∥ b)", "relative_intensity": 11, "raman_active": false, "kinetic_energy": "Sb 53%, Ba 45%"}, {"frequency_cm-1": 80, "symmetry": "Bg", "relative_intensity": null, "raman_active": true, "kinetic_energy": "Sb 85%"}, {"frequency_cm-1": 80, "symmetry": "Ag", "relative_intensity": null, "raman_active": true, "kinetic_energy": "Sb 56%, Ba 26%, Y 18%"}, {"frequency_cm-1": 81, "symmetry": "Bu (⊥ b)", "relative_intensity": 4, "raman_active": false, "kinetic_energy": "Sb 66%, Ba 29%"}, {"frequency_cm-1": 82, "symmetry": "Au (∥ b)", "relative_intensity": 35, "raman_active": false, "kinetic_energy": "Ba 69%, Sb 28%"}, {"frequency_cm-1": 86, "symmetry": "Bg", "relative_intensity": null, "raman_active": true, "kinetic_energy": "Sb 57%, Y 40%"}, {"frequency_cm-1": 89, "symmetry": "Bu (⊥ b)", "relative_intensity": 10, "raman_active": false, "kinetic_energy": "Sb 50%, Ba 38%"}, {"frequency_cm-1": 90, "symmetry": "Au (∥ b)", "relative_intensity": 18, "raman_active": false, "kinetic_energy": "Ba 50%, Sb 49%"}, {"frequency_cm-1": 91, "symmetry": "Ag", "relative_intensity": null, "raman_active": true, "kinetic_energy": "Sb 49%, Ba 47%"}, {"frequency_cm-1": 97, "symmetry": "Bu (⊥ b)", "relative_intensity": 74, "raman_active": false, "kinetic_energy": "Ba 62%, Sb 35%"}, {"frequency_cm-1": 98, "symmetry": "Au (∥ b)", "relative_intensity": 10, "raman_active": false, "kinetic_energy": "Ba 50%, Sb 48%"}, {"frequency_cm-1": 98, "symmetry": "Ag", "relative_intensity": null, "raman_active": true, "kinetic_energy": "Sb 89%"}, {"frequency_cm-1": 100, "symmetry": "Au (∥ b)", "relative_intensity": 1, "raman_active": false, "kinetic_energy": "Ba 70%, Sb 29%"}, {"frequency_cm-1": 101, "symmetry": "Bg", "relative_intensity": null, "raman_active": true, "kinetic_energy": "Sb 78%"}, {"frequency_cm-1": 103, "symmetry": "Bu (⊥ b)", "relative_intensity": 46, "raman_active": false, "kinetic_energy": "Ba 50%, Sb 50%"}, {"frequency_cm-1": 105, "symmetry": "Ag", "relative_intensity": null, "raman_active": true, "kinetic_energy": "Ba 79%, Sb 21%"}, {"frequency_cm-1": 108, "symmetry": "Bg", "relative_intensity": null, "raman_active": true, "kinetic_energy": "Ba 53%, Sb 47%"}, {"frequency_cm-1": 110, "symmetry": "Au (∥ b)", "relative_intensity": 16, "raman_active": false, "kinetic_energy": "Ba 77%, Sb 23%"}, {"frequency_cm-1": 122, "symmetry": "Ag", "relative_intensity": null, "raman_active": true, "kinetic_energy": "Sb 95%"}, {"frequency_cm-1": 124, "symmetry": "Bu (⊥ b)", "relative_intensity": 100, "raman_active": false, "kinetic_energy": "Y 65%, Sb 28%", "motion": "stretches Y–Sb"}, {"frequency_cm-1": 124, "symmetry": "Bg", "relative_intensity": null, "raman_active": true, "kinetic_energy": "Y 48%, Sb 44%", "motion": "stretches Y–Sb"}, {"frequency_cm-1": 125, "symmetry": "Au (∥ b)", "relative_intensity": 0, "raman_active": false, "kinetic_energy": "Sb 91%"}, {"frequency_cm-1": 132, "symmetry": "Bu (⊥ b)", "relative_intensity": 28, "raman_active": false, "kinetic_energy": "Sb 72%, Ba 26%"}, {"frequency_cm-1": 134, "symmetry": "Bg", "relative_intensity": null, "raman_active": true, "kinetic_energy": "Sb 69%, Ba 29%"}, {"frequency_cm-1": 160, "symmetry": "Ag", "relative_intensity": null, "raman_active": true, "kinetic_energy": "Y 73%, Sb 21%", "motion": "stretches Y–Sb"}, {"frequency_cm-1": 162, "symmetry": "Bg", "relative_intensity": null, "raman_active": true, "kinetic_energy": "Y 72%, Sb 25%", "motion": "stretches Y–Sb"}, {"frequency_cm-1": 162, "symmetry": "Au (∥ b)", "relative_intensity": 48, "raman_active": false, "kinetic_energy": "Y 75%, Sb 21%", "motion": "stretches Y–Sb"}, {"frequency_cm-1": 162, "symmetry": "Bu (⊥ b)", "relative_intensity": 53, "raman_active": false, "kinetic_energy": "Y 73%, Sb 25%", "motion": "stretches Y–Sb"}]}, "ground_state": {"method": "r²SCAN+rVV10", "program": "dft", "energy_above_hull_meV_per_atom": 0, "magnetic_order": "none"}, "notes_on_the_results": {"notes": ["The Born charges, as means over directions and each element's atoms, are 2.52 for Ba, 3.12 for Y and −3.56 for Sb. A line's dipole needn't follow from the mean Born charges, since their principal values run from 1.65 to 3.46 for Ba and from 2.39 to 3.96 for Y."]}, "run_times": {"this_property": ["r²SCAN+rVV10 finite-difference Γ-point phonons with their ground state (14 atoms, 80 k-points): 2.5 min on 16 vCPUs (AMD EPYC).", "r²SCAN DFPT permittivity and Born charges with their ground state (14 atoms, 80 k-points, further k-points of its own for the field's response): 3.6 min on 16 vCPUs (Intel Xeon).", "Together these used 98 vCPU-minutes."]}}